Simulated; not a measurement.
{"series": "Thermal ALD from Ni(Me-amd)2 and SiHCl3 and then H2", "what_changes": "the film or its face", "about": "These values are gathered from the members' own records, and the series may have further members that aren't given here. A pair of members is compared in the methods that have both. The methods disagree on it if two put it in opposite orders, each by more than any stated margin, and it's otherwise too close to tell if one is within that margin. Signs are counted likewise. A percentage is null where the mean size is within the margin. Agreement between methods doesn't show that they're right.", "quantities": [{"quantity": "the lowest temperature at which the precursor by itself goes on depositing its metal, or a carbide, nitride, oxide or phosphide of it, in K", "methods_and_checks": ["Our own mean-field simulations of thermal ALD on one face of the film, every 25 °C from 50 to 650 °C, with rate constants from plane-wave DFT: rev-vdW-DF2's structures and vibrations, and each functional's single points. Doses are 10 Pa of the precursor for 2 s and 100 Pa of each co-reactant for 10 s. optB88-vdW is close kin to rev-vdW-DF2, and RPBE has no dispersion, which can give a molecule a false barrier to landing. The model has only the film's own surface and buries free carbon only where a quantity says so, so it can miss the decomposition that ends a real window. It assumes that by-products never return, so that an uphill cycle can run, that a dose of Si or B limits itself, and that just one layer of a compound film can react in a cycle, and mixes freely. It also assumes that H and a co-reactant's own species don't crowd the precursor's, though in DFT's layers they do. Many windows rest on that, so a note gives rev-vdW-DF2's value with shared crowding where it differs. Each cycle has its own list of steps, whose choice can change a carbon-bearing precursor's growth hundreds of times, and decide whether there is any. A full layer can jam, since a step's products need their whole size in it, which can give a false lack of growth. Growth can be very sensitive to those sizes: making one residue 7% smaller cut one cycle's a hundredfold, and giving fragments that differ only in H their own sizes, in place of one, moved some onsets by over 200 K, in several functionals alike. Growth counts as the film's where it's near its composition, the precursor doesn't go on depositing with its residues, and no one foreign solid stays favoured, with over one atom a nm² of its foreign elements on the face, through all the doses (in unlimited growth, the precursor's) of the last cycle, or of most of the last ones where they swing. One usually is after some dose, so a real film may be impure. Growth doesn't count as self-limited where a longer dose of the precursor, or of a co-reactant with Al or Zn, was found to raise the deposit steeply, to several layers. All four functionals put every checked deposition from a halide, a carbonyl or RuO4 too far uphill, by about half of its enthalpy's mean size, so a lack of growth, or etching, may be false even where they agree. This model missed our pass mark against published processes (70% of each outcome right, and temperatures within 50 K, better than guessing their median and 75% in order). So did an earlier version, whose cases guided its changes. It ran at its own doses, on flat faces, and is fitted to no case, but wasn't built blind to any. Growth counted, self-limited or not, at any temperature that the paper tried, unless one foreign solid stayed favoured. The figures are rev-vdW-DF2's. Its new cases are too few for a pass. Of 6 processes that grew the metal, it grew it in 3, but all of those are just old cases with one more dose. In 6 that grew an oxide or a nitride, it grew no metal, but nothing else either. For 7 precursors, its temperatures of decomposition were a mean 219 K from the published ones (42% of the absolute temperature; +162 K with its sign), or 120 K (23%; +40 K) if their carbon can become graphite, against 85 K for guessing their median. Many of the published ones are only upper bounds, and one is disputed. On the old cases, which are no test of the changes, it grew the metal in 19 of the 24 that did (RPBE in 4, and rev-vdW-DF2 in 2 if every adsorbate crowds every other), and wrongly in 3 of the 11 that didn't. It was off by 78 K (16%; +58 K) in 18 lowest reported temperatures of growth, against 47 K for guessing, and by 267 K (50%; +255 K) in 8 of decomposition, or 126 K (24%; +37 K) with graphite, against 86 K. Temperatures outside 50 to 650 °C count as those ends, and without graphite 9 of the 15 precursors didn't decompose below 650 °C. Most of the processes that grew the metal burn the ligands of Ru, Rh or Ir, and none confirms the model's growth from a chloride, or of a silicide or an aluminide. The model also missed our pass mark on published processes for Co, Cu, Ni, Pt, W and four nitrides, with no silicide or aluminide among them. They were listed beforehand, but the model was then changed after runs on closely related cycles, and a few weren't calculated. In rev-vdW-DF2 it grew the metal in 13 of 15 that did (7 if every adsorbate crowds every other, and 4 in RPBE), though two of those were only a Cu precursor's own decomposition. The count stayed at 13 until more of nitrogen's steps were added, which made it 14, but that came after these results had been seen, so the gain is no test. It grew the metal in just 2 of 12 more that had been set aside as poorer tests. It grew a conducting nitride in 2 of 10 that did, and only from 450 °C. Of 28 that gave an oxide, another nitride or nothing, it wrongly grew the conductor in 11 (4 with that crowding), and nothing in 14. With O₂ or O₃ as the only co-reactant, all 12 processes of Co, Cu, Ni and W really gave oxides, but it gave the metal in 7. It was off by a mean 122 K (23% of the absolute temperature; +89 K with its sign) in 11 lowest reported temperatures of growth, most of all on the nitrides, against 79 K for guessing their median. In 11 temperatures of decomposition, many only bounds and none on Cu or Ni, it was off by 264 K (51%; +264 K), or 135 K (26%; +84 K) with graphite, against 66 K. Those figures count as 650 °C the 2 that didn't grow below that, and the 7 that didn't decompose (1 with graphite)."], "members": [{"member": "NiSi(010)", "note": "Any metal from the precursor by itself grows at this compound face's rates, though it would soon cover the face, so such growth may be false. As the precursor lands, a ligand already lets go of much of its hold on the metal, so its binding includes that, and its first barriers aren't those of the whole molecule. Whether a search finds such a form is partly chance, and can make similar precursors' binding differ by over 2 eV. The precursor's carbon has no sink in the model's main runs, so any that stays shuts the face, and limits the growth by assumption. A lack of deposition by the precursor alone, or a window's upper end, is therefore no sign that it's stable. In the other limit, if its carbon can also become graphite with no barrier, which may be too easy, the precursor alone first goes on depositing at 175 °C in rev-vdW-DF2. Only bare C atoms and chains become graphite, so any other fragments can jam the face, and delay that by over 100 K. Near or below the simulated amounts of Ni*, DFT's layers rebuild the face or react, so their saturation is unsure, and a real face may go on reacting.", "rev-vdW-DF2": 448.0, "r²SCAN+rVV10": 473.0, "optB88-vdW": 448.0, "RPBE": 423.0}, {"member": "NiSi(111)", "note": "With shared crowding, 448 K. Any metal from the precursor by itself grows at this compound face's rates, though it would soon cover the face, so such growth may be false. As the precursor lands, a ligand already lets go of much of its hold on the metal, so its binding includes that, and its first barriers aren't those of the whole molecule. Whether a search finds such a form is partly chance, and can make similar precursors' binding differ by over 2 eV. The precursor's carbon has no sink in the model's main runs, so any that stays shuts the face, and limits the growth by assumption. A lack of deposition by the precursor alone, or a window's upper end, is therefore no sign that it's stable. In the other limit, if its carbon can also become graphite with no barrier, which may be too easy, the precursor alone first goes on depositing at 150 °C in rev-vdW-DF2. Only bare C atoms and chains become graphite, so any other fragments can jam the face, and delay that by over 100 K.", "rev-vdW-DF2": 423.0, "r²SCAN+rVV10": 423.0, "optB88-vdW": 448.0, "RPBE": 523.0}, {"member": "NiSi₂(111)", "note": "With shared crowding, 748 K. Any metal from the precursor by itself grows at this compound face's rates, though it would soon cover the face, so such growth may be false. As the precursor lands, a ligand already lets go of much of its hold on the metal, so its binding includes that, and its first barriers aren't those of the whole molecule. Whether a search finds such a form is partly chance, and can make similar precursors' binding differ by over 2 eV. The precursor's carbon has no sink in the model's main runs, so any that stays shuts the face, and limits the growth by assumption. A lack of deposition by the precursor alone, or a window's upper end, is therefore no sign that it's stable. In the other limit, if its carbon can also become graphite with no barrier, which may be too easy, the precursor alone first goes on depositing at 325 °C in rev-vdW-DF2. Only bare C atoms and chains become graphite, so any other fragments can jam the face, and delay that by over 100 K. Near or below the simulated amounts of Ni*, DFT's layers rebuild the face or react, so their saturation is unsure, and a real face may go on reacting.", "rev-vdW-DF2": 598.0, "r²SCAN+rVV10": 623.0, "optB88-vdW": 573.0, "RPBE": 673.0}, {"member": "δ-Ni₂Si(100)", "note": "Perhaps lower in rev-vdW-DF2, r²SCAN+rVV10, optB88-vdW and RPBE. Any metal from the precursor by itself grows at this compound face's rates, though it would soon cover the face, so such growth may be false. As the precursor lands, a ligand already lets go of much of its hold on the metal, so its binding includes that, and its first barriers aren't those of the whole molecule. Whether a search finds such a form is partly chance, and can make similar precursors' binding differ by over 2 eV. The precursor's carbon has no sink in the model's main runs, so any that stays shuts the face, and limits the growth by assumption. A lack of deposition by the precursor alone, or a window's upper end, is therefore no sign that it's stable. In the other limit, if its carbon can also become graphite with no barrier, which may be too easy, the precursor alone first goes on depositing at 50 °C in rev-vdW-DF2. Only bare C atoms and chains become graphite, so any other fragments can jam the face, and delay that by over 100 K.", "rev-vdW-DF2": 323.0, "r²SCAN+rVV10": 323.0, "optB88-vdW": 323.0, "RPBE": 323.0}], "agreement": {"margin": 25.0, "all methods but RPBE": {"on_each_member's_sign": {"agree": 4, "disagree": 0}, "on_each_pair's_order": {"agree": 5, "disagree": 0, "too_close_to_tell": 1}}, "all methods": {"on_each_member's_sign": {"agree": 4, "disagree": 0}, "on_each_pair's_order": {"agree": 5, "disagree": 1}}, "r²SCAN+rVV10 against rev-vdW-DF2": {"on_each_member's_sign": {"agree": 4, "disagree": 0}, "on_each_pair's_order": {"agree": 5, "disagree": 0, "too_close_to_tell": 1}, "mean_difference": 12.5, "mean_absolute_difference_as_percent_of_the_mean_size": 2.8, "mean_absolute_difference_in_changes_between_members_as_percent_of_their_mean_size": 11.8}, "optB88-vdW against rev-vdW-DF2": {"on_each_member's_sign": {"agree": 4, "disagree": 0}, "on_each_pair's_order": {"agree": 5, "disagree": 0, "too_close_to_tell": 1}, "mean_difference": 0.0, "mean_absolute_difference_as_percent_of_the_mean_size": 2.8, "mean_absolute_difference_in_changes_between_members_as_percent_of_their_mean_size": 17.6}, "RPBE against rev-vdW-DF2": {"on_each_member's_sign": {"agree": 4, "disagree": 0}, "on_each_pair's_order": {"agree": 5, "disagree": 0, "too_close_to_tell": 1}, "mean_difference": 37.5, "mean_absolute_difference_as_percent_of_the_mean_size": 11.2, "mean_absolute_difference_in_changes_between_members_as_percent_of_their_mean_size": 52.9}}}, {"quantity": "the lowest temperature at which one dose of the precursor by itself leaves a C atom a nm² in broken ligands, in K", "methods_and_checks": ["Our own mean-field simulations of thermal ALD on one face of the film, every 25 °C from 50 to 650 °C, with rate constants from plane-wave DFT: rev-vdW-DF2's structures and vibrations, and each functional's single points. Doses are 10 Pa of the precursor for 2 s and 100 Pa of each co-reactant for 10 s. optB88-vdW is close kin to rev-vdW-DF2, and RPBE has no dispersion, which can give a molecule a false barrier to landing. The model has only the film's own surface and buries free carbon only where a quantity says so, so it can miss the decomposition that ends a real window. It assumes that by-products never return, so that an uphill cycle can run, that a dose of Si or B limits itself, and that just one layer of a compound film can react in a cycle, and mixes freely. It also assumes that H and a co-reactant's own species don't crowd the precursor's, though in DFT's layers they do. Many windows rest on that, so a note gives rev-vdW-DF2's value with shared crowding where it differs. Each cycle has its own list of steps, whose choice can change a carbon-bearing precursor's growth hundreds of times, and decide whether there is any. A full layer can jam, since a step's products need their whole size in it, which can give a false lack of growth. Growth can be very sensitive to those sizes: making one residue 7% smaller cut one cycle's a hundredfold, and giving fragments that differ only in H their own sizes, in place of one, moved some onsets by over 200 K, in several functionals alike. Growth counts as the film's where it's near its composition, the precursor doesn't go on depositing with its residues, and no one foreign solid stays favoured, with over one atom a nm² of its foreign elements on the face, through all the doses (in unlimited growth, the precursor's) of the last cycle, or of most of the last ones where they swing. One usually is after some dose, so a real film may be impure. Growth doesn't count as self-limited where a longer dose of the precursor, or of a co-reactant with Al or Zn, was found to raise the deposit steeply, to several layers. All four functionals put every checked deposition from a halide, a carbonyl or RuO4 too far uphill, by about half of its enthalpy's mean size, so a lack of growth, or etching, may be false even where they agree. This model missed our pass mark against published processes (70% of each outcome right, and temperatures within 50 K, better than guessing their median and 75% in order). So did an earlier version, whose cases guided its changes. It ran at its own doses, on flat faces, and is fitted to no case, but wasn't built blind to any. Growth counted, self-limited or not, at any temperature that the paper tried, unless one foreign solid stayed favoured. The figures are rev-vdW-DF2's. Its new cases are too few for a pass. Of 6 processes that grew the metal, it grew it in 3, but all of those are just old cases with one more dose. In 6 that grew an oxide or a nitride, it grew no metal, but nothing else either. For 7 precursors, its temperatures of decomposition were a mean 219 K from the published ones (42% of the absolute temperature; +162 K with its sign), or 120 K (23%; +40 K) if their carbon can become graphite, against 85 K for guessing their median. Many of the published ones are only upper bounds, and one is disputed. On the old cases, which are no test of the changes, it grew the metal in 19 of the 24 that did (RPBE in 4, and rev-vdW-DF2 in 2 if every adsorbate crowds every other), and wrongly in 3 of the 11 that didn't. It was off by 78 K (16%; +58 K) in 18 lowest reported temperatures of growth, against 47 K for guessing, and by 267 K (50%; +255 K) in 8 of decomposition, or 126 K (24%; +37 K) with graphite, against 86 K. Temperatures outside 50 to 650 °C count as those ends, and without graphite 9 of the 15 precursors didn't decompose below 650 °C. Most of the processes that grew the metal burn the ligands of Ru, Rh or Ir, and none confirms the model's growth from a chloride, or of a silicide or an aluminide. The model also missed our pass mark on published processes for Co, Cu, Ni, Pt, W and four nitrides, with no silicide or aluminide among them. They were listed beforehand, but the model was then changed after runs on closely related cycles, and a few weren't calculated. In rev-vdW-DF2 it grew the metal in 13 of 15 that did (7 if every adsorbate crowds every other, and 4 in RPBE), though two of those were only a Cu precursor's own decomposition. The count stayed at 13 until more of nitrogen's steps were added, which made it 14, but that came after these results had been seen, so the gain is no test. It grew the metal in just 2 of 12 more that had been set aside as poorer tests. It grew a conducting nitride in 2 of 10 that did, and only from 450 °C. Of 28 that gave an oxide, another nitride or nothing, it wrongly grew the conductor in 11 (4 with that crowding), and nothing in 14. With O₂ or O₃ as the only co-reactant, all 12 processes of Co, Cu, Ni and W really gave oxides, but it gave the metal in 7. It was off by a mean 122 K (23% of the absolute temperature; +89 K with its sign) in 11 lowest reported temperatures of growth, most of all on the nitrides, against 79 K for guessing their median. In 11 temperatures of decomposition, many only bounds and none on Cu or Ni, it was off by 264 K (51%; +264 K), or 135 K (26%; +84 K) with graphite, against 66 K. Those figures count as 650 °C the 2 that didn't grow below that, and the 7 that didn't decompose (1 with graphite)."], "members": [{"member": "NiSi(010)", "note": "Perhaps lower in rev-vdW-DF2, r²SCAN+rVV10, optB88-vdW and RPBE. With shared crowding, 348 K. Any metal from the precursor by itself grows at this compound face's rates, though it would soon cover the face, so such growth may be false. As the precursor lands, a ligand already lets go of much of its hold on the metal, so its binding includes that, and its first barriers aren't those of the whole molecule. Whether a search finds such a form is partly chance, and can make similar precursors' binding differ by over 2 eV. The precursor's carbon has no sink in the model's main runs, so any that stays shuts the face, and limits the growth by assumption. A lack of deposition by the precursor alone, or a window's upper end, is therefore no sign that it's stable. In the other limit, if its carbon can also become graphite with no barrier, which may be too easy, the precursor alone first goes on depositing at 175 °C in rev-vdW-DF2. Only bare C atoms and chains become graphite, so any other fragments can jam the face, and delay that by over 100 K. Near or below the simulated amounts of Ni*, DFT's layers rebuild the face or react, so their saturation is unsure, and a real face may go on reacting.", "rev-vdW-DF2": 323.0, "r²SCAN+rVV10": 323.0, "optB88-vdW": 323.0, "RPBE": 323.0}, {"member": "NiSi(111)", "note": "Perhaps lower in rev-vdW-DF2, r²SCAN+rVV10, optB88-vdW and RPBE. Any metal from the precursor by itself grows at this compound face's rates, though it would soon cover the face, so such growth may be false. As the precursor lands, a ligand already lets go of much of its hold on the metal, so its binding includes that, and its first barriers aren't those of the whole molecule. Whether a search finds such a form is partly chance, and can make similar precursors' binding differ by over 2 eV. The precursor's carbon has no sink in the model's main runs, so any that stays shuts the face, and limits the growth by assumption. A lack of deposition by the precursor alone, or a window's upper end, is therefore no sign that it's stable. In the other limit, if its carbon can also become graphite with no barrier, which may be too easy, the precursor alone first goes on depositing at 150 °C in rev-vdW-DF2. Only bare C atoms and chains become graphite, so any other fragments can jam the face, and delay that by over 100 K.", "rev-vdW-DF2": 323.0, "r²SCAN+rVV10": 323.0, "optB88-vdW": 323.0, "RPBE": 323.0}, {"member": "NiSi₂(111)", "note": "Perhaps lower in rev-vdW-DF2, r²SCAN+rVV10, optB88-vdW and RPBE. With shared crowding, 398 K. Any metal from the precursor by itself grows at this compound face's rates, though it would soon cover the face, so such growth may be false. As the precursor lands, a ligand already lets go of much of its hold on the metal, so its binding includes that, and its first barriers aren't those of the whole molecule. Whether a search finds such a form is partly chance, and can make similar precursors' binding differ by over 2 eV. The precursor's carbon has no sink in the model's main runs, so any that stays shuts the face, and limits the growth by assumption. A lack of deposition by the precursor alone, or a window's upper end, is therefore no sign that it's stable. In the other limit, if its carbon can also become graphite with no barrier, which may be too easy, the precursor alone first goes on depositing at 325 °C in rev-vdW-DF2. Only bare C atoms and chains become graphite, so any other fragments can jam the face, and delay that by over 100 K. Near or below the simulated amounts of Ni*, DFT's layers rebuild the face or react, so their saturation is unsure, and a real face may go on reacting.", "rev-vdW-DF2": 323.0, "r²SCAN+rVV10": 323.0, "optB88-vdW": 323.0, "RPBE": 323.0}, {"member": "δ-Ni₂Si(100)", "note": "Perhaps lower in rev-vdW-DF2, r²SCAN+rVV10, optB88-vdW and RPBE. Any metal from the precursor by itself grows at this compound face's rates, though it would soon cover the face, so such growth may be false. As the precursor lands, a ligand already lets go of much of its hold on the metal, so its binding includes that, and its first barriers aren't those of the whole molecule. Whether a search finds such a form is partly chance, and can make similar precursors' binding differ by over 2 eV. The precursor's carbon has no sink in the model's main runs, so any that stays shuts the face, and limits the growth by assumption. A lack of deposition by the precursor alone, or a window's upper end, is therefore no sign that it's stable. In the other limit, if its carbon can also become graphite with no barrier, which may be too easy, the precursor alone first goes on depositing at 50 °C in rev-vdW-DF2. Only bare C atoms and chains become graphite, so any other fragments can jam the face, and delay that by over 100 K.", "rev-vdW-DF2": 323.0, "r²SCAN+rVV10": 323.0, "optB88-vdW": 323.0, "RPBE": 323.0}], "agreement": {"margin": 25.0, "all methods but RPBE": {"on_each_member's_sign": {"agree": 4, "disagree": 0}, "on_each_pair's_order": {"agree": 0, "disagree": 0, "too_close_to_tell": 6}}, "all methods": {"on_each_member's_sign": {"agree": 4, "disagree": 0}, "on_each_pair's_order": {"agree": 0, "disagree": 0, "too_close_to_tell": 6}}, "r²SCAN+rVV10 against rev-vdW-DF2": {"on_each_member's_sign": {"agree": 4, "disagree": 0}, "on_each_pair's_order": {"agree": 0, "disagree": 0, "too_close_to_tell": 6}, "mean_difference": 0.0, "mean_absolute_difference_as_percent_of_the_mean_size": 0.0, "mean_absolute_difference_in_changes_between_members_as_percent_of_their_mean_size": null}, "optB88-vdW against rev-vdW-DF2": {"on_each_member's_sign": {"agree": 4, "disagree": 0}, "on_each_pair's_order": {"agree": 0, "disagree": 0, "too_close_to_tell": 6}, "mean_difference": 0.0, "mean_absolute_difference_as_percent_of_the_mean_size": 0.0, "mean_absolute_difference_in_changes_between_members_as_percent_of_their_mean_size": null}, "RPBE against rev-vdW-DF2": {"on_each_member's_sign": {"agree": 4, "disagree": 0}, "on_each_pair's_order": {"agree": 0, "disagree": 0, "too_close_to_tell": 6}, "mean_difference": 0.0, "mean_absolute_difference_as_percent_of_the_mean_size": 0.0, "mean_absolute_difference_in_changes_between_members_as_percent_of_their_mean_size": null}}}, {"quantity": "the lowest temperature at which the precursor by itself goes on depositing if its carbon can also become graphite with no barrier, in K", "methods_and_checks": ["Our own mean-field simulations of thermal ALD on one face of the film, every 25 °C from 50 to 650 °C, with rate constants from plane-wave DFT: rev-vdW-DF2's structures and vibrations, and each functional's single points. Doses are 10 Pa of the precursor for 2 s and 100 Pa of each co-reactant for 10 s. optB88-vdW is close kin to rev-vdW-DF2, and RPBE has no dispersion, which can give a molecule a false barrier to landing. The model has only the film's own surface and buries free carbon only where a quantity says so, so it can miss the decomposition that ends a real window. It assumes that by-products never return, so that an uphill cycle can run, that a dose of Si or B limits itself, and that just one layer of a compound film can react in a cycle, and mixes freely. It also assumes that H and a co-reactant's own species don't crowd the precursor's, though in DFT's layers they do. Many windows rest on that, so a note gives rev-vdW-DF2's value with shared crowding where it differs. Each cycle has its own list of steps, whose choice can change a carbon-bearing precursor's growth hundreds of times, and decide whether there is any. A full layer can jam, since a step's products need their whole size in it, which can give a false lack of growth. Growth can be very sensitive to those sizes: making one residue 7% smaller cut one cycle's a hundredfold, and giving fragments that differ only in H their own sizes, in place of one, moved some onsets by over 200 K, in several functionals alike. Growth counts as the film's where it's near its composition, the precursor doesn't go on depositing with its residues, and no one foreign solid stays favoured, with over one atom a nm² of its foreign elements on the face, through all the doses (in unlimited growth, the precursor's) of the last cycle, or of most of the last ones where they swing. One usually is after some dose, so a real film may be impure. Growth doesn't count as self-limited where a longer dose of the precursor, or of a co-reactant with Al or Zn, was found to raise the deposit steeply, to several layers. All four functionals put every checked deposition from a halide, a carbonyl or RuO4 too far uphill, by about half of its enthalpy's mean size, so a lack of growth, or etching, may be false even where they agree. This model missed our pass mark against published processes (70% of each outcome right, and temperatures within 50 K, better than guessing their median and 75% in order). So did an earlier version, whose cases guided its changes. It ran at its own doses, on flat faces, and is fitted to no case, but wasn't built blind to any. Growth counted, self-limited or not, at any temperature that the paper tried, unless one foreign solid stayed favoured. The figures are rev-vdW-DF2's. Its new cases are too few for a pass. Of 6 processes that grew the metal, it grew it in 3, but all of those are just old cases with one more dose. In 6 that grew an oxide or a nitride, it grew no metal, but nothing else either. For 7 precursors, its temperatures of decomposition were a mean 219 K from the published ones (42% of the absolute temperature; +162 K with its sign), or 120 K (23%; +40 K) if their carbon can become graphite, against 85 K for guessing their median. Many of the published ones are only upper bounds, and one is disputed. On the old cases, which are no test of the changes, it grew the metal in 19 of the 24 that did (RPBE in 4, and rev-vdW-DF2 in 2 if every adsorbate crowds every other), and wrongly in 3 of the 11 that didn't. It was off by 78 K (16%; +58 K) in 18 lowest reported temperatures of growth, against 47 K for guessing, and by 267 K (50%; +255 K) in 8 of decomposition, or 126 K (24%; +37 K) with graphite, against 86 K. Temperatures outside 50 to 650 °C count as those ends, and without graphite 9 of the 15 precursors didn't decompose below 650 °C. Most of the processes that grew the metal burn the ligands of Ru, Rh or Ir, and none confirms the model's growth from a chloride, or of a silicide or an aluminide. The model also missed our pass mark on published processes for Co, Cu, Ni, Pt, W and four nitrides, with no silicide or aluminide among them. They were listed beforehand, but the model was then changed after runs on closely related cycles, and a few weren't calculated. In rev-vdW-DF2 it grew the metal in 13 of 15 that did (7 if every adsorbate crowds every other, and 4 in RPBE), though two of those were only a Cu precursor's own decomposition. The count stayed at 13 until more of nitrogen's steps were added, which made it 14, but that came after these results had been seen, so the gain is no test. It grew the metal in just 2 of 12 more that had been set aside as poorer tests. It grew a conducting nitride in 2 of 10 that did, and only from 450 °C. Of 28 that gave an oxide, another nitride or nothing, it wrongly grew the conductor in 11 (4 with that crowding), and nothing in 14. With O₂ or O₃ as the only co-reactant, all 12 processes of Co, Cu, Ni and W really gave oxides, but it gave the metal in 7. It was off by a mean 122 K (23% of the absolute temperature; +89 K with its sign) in 11 lowest reported temperatures of growth, most of all on the nitrides, against 79 K for guessing their median. In 11 temperatures of decomposition, many only bounds and none on Cu or Ni, it was off by 264 K (51%; +264 K), or 135 K (26%; +84 K) with graphite, against 66 K. Those figures count as 650 °C the 2 that didn't grow below that, and the 7 that didn't decompose (1 with graphite)."], "members": [{"member": "NiSi(010)", "note": "Any metal from the precursor by itself grows at this compound face's rates, though it would soon cover the face, so such growth may be false. As the precursor lands, a ligand already lets go of much of its hold on the metal, so its binding includes that, and its first barriers aren't those of the whole molecule. Whether a search finds such a form is partly chance, and can make similar precursors' binding differ by over 2 eV. The precursor's carbon has no sink in the model's main runs, so any that stays shuts the face, and limits the growth by assumption. A lack of deposition by the precursor alone, or a window's upper end, is therefore no sign that it's stable. In the other limit, if its carbon can also become graphite with no barrier, which may be too easy, the precursor alone first goes on depositing at 175 °C in rev-vdW-DF2. Only bare C atoms and chains become graphite, so any other fragments can jam the face, and delay that by over 100 K. Near or below the simulated amounts of Ni*, DFT's layers rebuild the face or react, so their saturation is unsure, and a real face may go on reacting.", "rev-vdW-DF2": 448.0, "r²SCAN+rVV10": 473.0, "optB88-vdW": 448.0, "RPBE": 423.0}, {"member": "NiSi(111)", "note": "With shared crowding, 448 K. Any metal from the precursor by itself grows at this compound face's rates, though it would soon cover the face, so such growth may be false. As the precursor lands, a ligand already lets go of much of its hold on the metal, so its binding includes that, and its first barriers aren't those of the whole molecule. Whether a search finds such a form is partly chance, and can make similar precursors' binding differ by over 2 eV. The precursor's carbon has no sink in the model's main runs, so any that stays shuts the face, and limits the growth by assumption. A lack of deposition by the precursor alone, or a window's upper end, is therefore no sign that it's stable. In the other limit, if its carbon can also become graphite with no barrier, which may be too easy, the precursor alone first goes on depositing at 150 °C in rev-vdW-DF2. Only bare C atoms and chains become graphite, so any other fragments can jam the face, and delay that by over 100 K.", "rev-vdW-DF2": 423.0, "r²SCAN+rVV10": 423.0, "optB88-vdW": 448.0, "RPBE": 523.0}, {"member": "NiSi₂(111)", "note": "With shared crowding, 748 K. Any metal from the precursor by itself grows at this compound face's rates, though it would soon cover the face, so such growth may be false. As the precursor lands, a ligand already lets go of much of its hold on the metal, so its binding includes that, and its first barriers aren't those of the whole molecule. Whether a search finds such a form is partly chance, and can make similar precursors' binding differ by over 2 eV. The precursor's carbon has no sink in the model's main runs, so any that stays shuts the face, and limits the growth by assumption. A lack of deposition by the precursor alone, or a window's upper end, is therefore no sign that it's stable. In the other limit, if its carbon can also become graphite with no barrier, which may be too easy, the precursor alone first goes on depositing at 325 °C in rev-vdW-DF2. Only bare C atoms and chains become graphite, so any other fragments can jam the face, and delay that by over 100 K. Near or below the simulated amounts of Ni*, DFT's layers rebuild the face or react, so their saturation is unsure, and a real face may go on reacting.", "rev-vdW-DF2": 598.0, "r²SCAN+rVV10": 623.0, "optB88-vdW": 573.0, "RPBE": 673.0}, {"member": "δ-Ni₂Si(100)", "note": "Perhaps lower in rev-vdW-DF2, r²SCAN+rVV10, optB88-vdW and RPBE. Any metal from the precursor by itself grows at this compound face's rates, though it would soon cover the face, so such growth may be false. As the precursor lands, a ligand already lets go of much of its hold on the metal, so its binding includes that, and its first barriers aren't those of the whole molecule. Whether a search finds such a form is partly chance, and can make similar precursors' binding differ by over 2 eV. The precursor's carbon has no sink in the model's main runs, so any that stays shuts the face, and limits the growth by assumption. A lack of deposition by the precursor alone, or a window's upper end, is therefore no sign that it's stable. In the other limit, if its carbon can also become graphite with no barrier, which may be too easy, the precursor alone first goes on depositing at 50 °C in rev-vdW-DF2. Only bare C atoms and chains become graphite, so any other fragments can jam the face, and delay that by over 100 K.", "rev-vdW-DF2": 323.0, "r²SCAN+rVV10": 323.0, "optB88-vdW": 323.0, "RPBE": 323.0}], "agreement": {"margin": 25.0, "all methods but RPBE": {"on_each_member's_sign": {"agree": 4, "disagree": 0}, "on_each_pair's_order": {"agree": 5, "disagree": 0, "too_close_to_tell": 1}}, "all methods": {"on_each_member's_sign": {"agree": 4, "disagree": 0}, "on_each_pair's_order": {"agree": 5, "disagree": 1}}, "r²SCAN+rVV10 against rev-vdW-DF2": {"on_each_member's_sign": {"agree": 4, "disagree": 0}, "on_each_pair's_order": {"agree": 5, "disagree": 0, "too_close_to_tell": 1}, "mean_difference": 12.5, "mean_absolute_difference_as_percent_of_the_mean_size": 2.8, "mean_absolute_difference_in_changes_between_members_as_percent_of_their_mean_size": 11.8}, "optB88-vdW against rev-vdW-DF2": {"on_each_member's_sign": {"agree": 4, "disagree": 0}, "on_each_pair's_order": {"agree": 5, "disagree": 0, "too_close_to_tell": 1}, "mean_difference": 0.0, "mean_absolute_difference_as_percent_of_the_mean_size": 2.8, "mean_absolute_difference_in_changes_between_members_as_percent_of_their_mean_size": 17.6}, "RPBE against rev-vdW-DF2": {"on_each_member's_sign": {"agree": 4, "disagree": 0}, "on_each_pair's_order": {"agree": 5, "disagree": 0, "too_close_to_tell": 1}, "mean_difference": 37.5, "mean_absolute_difference_as_percent_of_the_mean_size": 11.2, "mean_absolute_difference_in_changes_between_members_as_percent_of_their_mean_size": 52.9}}}, {"quantity": "the width of the film's window of self-limited growth up to 400 °C, in K (25 for each temperature in it)", "methods_and_checks": ["Our own mean-field simulations of thermal ALD on one face of the film, every 25 °C from 50 to 650 °C, with rate constants from plane-wave DFT: rev-vdW-DF2's structures and vibrations, and each functional's single points. Doses are 10 Pa of the precursor for 2 s and 100 Pa of each co-reactant for 10 s. optB88-vdW is close kin to rev-vdW-DF2, and RPBE has no dispersion, which can give a molecule a false barrier to landing. The model has only the film's own surface and buries free carbon only where a quantity says so, so it can miss the decomposition that ends a real window. It assumes that by-products never return, so that an uphill cycle can run, that a dose of Si or B limits itself, and that just one layer of a compound film can react in a cycle, and mixes freely. It also assumes that H and a co-reactant's own species don't crowd the precursor's, though in DFT's layers they do. Many windows rest on that, so a note gives rev-vdW-DF2's value with shared crowding where it differs. Each cycle has its own list of steps, whose choice can change a carbon-bearing precursor's growth hundreds of times, and decide whether there is any. A full layer can jam, since a step's products need their whole size in it, which can give a false lack of growth. Growth can be very sensitive to those sizes: making one residue 7% smaller cut one cycle's a hundredfold, and giving fragments that differ only in H their own sizes, in place of one, moved some onsets by over 200 K, in several functionals alike. Growth counts as the film's where it's near its composition, the precursor doesn't go on depositing with its residues, and no one foreign solid stays favoured, with over one atom a nm² of its foreign elements on the face, through all the doses (in unlimited growth, the precursor's) of the last cycle, or of most of the last ones where they swing. One usually is after some dose, so a real film may be impure. Growth doesn't count as self-limited where a longer dose of the precursor, or of a co-reactant with Al or Zn, was found to raise the deposit steeply, to several layers. All four functionals put every checked deposition from a halide, a carbonyl or RuO4 too far uphill, by about half of its enthalpy's mean size, so a lack of growth, or etching, may be false even where they agree. This model missed our pass mark against published processes (70% of each outcome right, and temperatures within 50 K, better than guessing their median and 75% in order). So did an earlier version, whose cases guided its changes. It ran at its own doses, on flat faces, and is fitted to no case, but wasn't built blind to any. Growth counted, self-limited or not, at any temperature that the paper tried, unless one foreign solid stayed favoured. The figures are rev-vdW-DF2's. Its new cases are too few for a pass. Of 6 processes that grew the metal, it grew it in 3, but all of those are just old cases with one more dose. In 6 that grew an oxide or a nitride, it grew no metal, but nothing else either. For 7 precursors, its temperatures of decomposition were a mean 219 K from the published ones (42% of the absolute temperature; +162 K with its sign), or 120 K (23%; +40 K) if their carbon can become graphite, against 85 K for guessing their median. Many of the published ones are only upper bounds, and one is disputed. On the old cases, which are no test of the changes, it grew the metal in 19 of the 24 that did (RPBE in 4, and rev-vdW-DF2 in 2 if every adsorbate crowds every other), and wrongly in 3 of the 11 that didn't. It was off by 78 K (16%; +58 K) in 18 lowest reported temperatures of growth, against 47 K for guessing, and by 267 K (50%; +255 K) in 8 of decomposition, or 126 K (24%; +37 K) with graphite, against 86 K. Temperatures outside 50 to 650 °C count as those ends, and without graphite 9 of the 15 precursors didn't decompose below 650 °C. Most of the processes that grew the metal burn the ligands of Ru, Rh or Ir, and none confirms the model's growth from a chloride, or of a silicide or an aluminide. The model also missed our pass mark on published processes for Co, Cu, Ni, Pt, W and four nitrides, with no silicide or aluminide among them. They were listed beforehand, but the model was then changed after runs on closely related cycles, and a few weren't calculated. In rev-vdW-DF2 it grew the metal in 13 of 15 that did (7 if every adsorbate crowds every other, and 4 in RPBE), though two of those were only a Cu precursor's own decomposition. The count stayed at 13 until more of nitrogen's steps were added, which made it 14, but that came after these results had been seen, so the gain is no test. It grew the metal in just 2 of 12 more that had been set aside as poorer tests. It grew a conducting nitride in 2 of 10 that did, and only from 450 °C. Of 28 that gave an oxide, another nitride or nothing, it wrongly grew the conductor in 11 (4 with that crowding), and nothing in 14. With O₂ or O₃ as the only co-reactant, all 12 processes of Co, Cu, Ni and W really gave oxides, but it gave the metal in 7. It was off by a mean 122 K (23% of the absolute temperature; +89 K with its sign) in 11 lowest reported temperatures of growth, most of all on the nitrides, against 79 K for guessing their median. In 11 temperatures of decomposition, many only bounds and none on Cu or Ni, it was off by 264 K (51%; +264 K), or 135 K (26%; +84 K) with graphite, against 66 K. Those figures count as 650 °C the 2 that didn't grow below that, and the 7 that didn't decompose (1 with graphite)."], "members": [{"member": "NiSi(010)", "note": "Any metal from the precursor by itself grows at this compound face's rates, though it would soon cover the face, so such growth may be false. As the precursor lands, a ligand already lets go of much of its hold on the metal, so its binding includes that, and its first barriers aren't those of the whole molecule. Whether a search finds such a form is partly chance, and can make similar precursors' binding differ by over 2 eV. The precursor's carbon has no sink in the model's main runs, so any that stays shuts the face, and limits the growth by assumption. A lack of deposition by the precursor alone, or a window's upper end, is therefore no sign that it's stable. In the other limit, if its carbon can also become graphite with no barrier, which may be too easy, the precursor alone first goes on depositing at 175 °C in rev-vdW-DF2. Only bare C atoms and chains become graphite, so any other fragments can jam the face, and delay that by over 100 K. NiCl2 leaves as fast as its vapour pressure in the model allows at 325 to 425 °C in r²SCAN+rVV10. That rate is an upper bound, and the pressure can be several powers of ten off, so any etching, onset or end of growth there is unsure. Near or below the simulated amounts of Ni*, DFT's layers rebuild the face or react, so their saturation is unsure, and a real face may go on reacting.", "rev-vdW-DF2": 0.0, "r²SCAN+rVV10": 0.0, "optB88-vdW": 0.0, "RPBE": 0.0}, {"member": "NiSi(111)", "note": "Any metal from the precursor by itself grows at this compound face's rates, though it would soon cover the face, so such growth may be false. As the precursor lands, a ligand already lets go of much of its hold on the metal, so its binding includes that, and its first barriers aren't those of the whole molecule. Whether a search finds such a form is partly chance, and can make similar precursors' binding differ by over 2 eV. The precursor's carbon has no sink in the model's main runs, so any that stays shuts the face, and limits the growth by assumption. A lack of deposition by the precursor alone, or a window's upper end, is therefore no sign that it's stable. In the other limit, if its carbon can also become graphite with no barrier, which may be too easy, the precursor alone first goes on depositing at 150 °C in rev-vdW-DF2. Only bare C atoms and chains become graphite, so any other fragments can jam the face, and delay that by over 100 K.", "rev-vdW-DF2": 0.0, "r²SCAN+rVV10": 0.0, "optB88-vdW": 0.0, "RPBE": 0.0}, {"member": "NiSi₂(111)", "note": "Any metal from the precursor by itself grows at this compound face's rates, though it would soon cover the face, so such growth may be false. As the precursor lands, a ligand already lets go of much of its hold on the metal, so its binding includes that, and its first barriers aren't those of the whole molecule. Whether a search finds such a form is partly chance, and can make similar precursors' binding differ by over 2 eV. The precursor's carbon has no sink in the model's main runs, so any that stays shuts the face, and limits the growth by assumption. A lack of deposition by the precursor alone, or a window's upper end, is therefore no sign that it's stable. In the other limit, if its carbon can also become graphite with no barrier, which may be too easy, the precursor alone first goes on depositing at 325 °C in rev-vdW-DF2. Only bare C atoms and chains become graphite, so any other fragments can jam the face, and delay that by over 100 K. Near or below the simulated amounts of Ni* and Cl*, DFT's layers rebuild the face or react, so their saturation is unsure, and a real face may go on reacting.", "rev-vdW-DF2": 0.0, "r²SCAN+rVV10": 0.0, "optB88-vdW": 0.0, "RPBE": 0.0}, {"member": "δ-Ni₂Si(100)", "note": "Any metal from the precursor by itself grows at this compound face's rates, though it would soon cover the face, so such growth may be false. As the precursor lands, a ligand already lets go of much of its hold on the metal, so its binding includes that, and its first barriers aren't those of the whole molecule. Whether a search finds such a form is partly chance, and can make similar precursors' binding differ by over 2 eV. The precursor's carbon has no sink in the model's main runs, so any that stays shuts the face, and limits the growth by assumption. A lack of deposition by the precursor alone, or a window's upper end, is therefore no sign that it's stable. In the other limit, if its carbon can also become graphite with no barrier, which may be too easy, the precursor alone first goes on depositing at 50 °C in rev-vdW-DF2. Only bare C atoms and chains become graphite, so any other fragments can jam the face, and delay that by over 100 K. NiCl2 leaves as fast as its vapour pressure in the model allows at 350 to 600 °C in r²SCAN+rVV10. That rate is an upper bound, and the pressure can be several powers of ten off, so any etching, onset or end of growth there is unsure.", "rev-vdW-DF2": 0.0, "r²SCAN+rVV10": 0.0, "optB88-vdW": 0.0, "RPBE": 0.0}], "agreement": {"margin": 25.0, "all methods but RPBE": {"on_each_member's_sign": {"agree": 0, "disagree": 0, "too_close_to_tell": 4}, "on_each_pair's_order": {"agree": 0, "disagree": 0, "too_close_to_tell": 6}}, "all methods": {"on_each_member's_sign": {"agree": 0, "disagree": 0, "too_close_to_tell": 4}, "on_each_pair's_order": {"agree": 0, "disagree": 0, "too_close_to_tell": 6}}, "r²SCAN+rVV10 against rev-vdW-DF2": {"on_each_member's_sign": {"agree": 0, "disagree": 0, "too_close_to_tell": 4}, "on_each_pair's_order": {"agree": 0, "disagree": 0, "too_close_to_tell": 6}, "mean_difference": 0.0, "mean_absolute_difference_as_percent_of_the_mean_size": null, "mean_absolute_difference_in_changes_between_members_as_percent_of_their_mean_size": null}, "optB88-vdW against rev-vdW-DF2": {"on_each_member's_sign": {"agree": 0, "disagree": 0, "too_close_to_tell": 4}, "on_each_pair's_order": {"agree": 0, "disagree": 0, "too_close_to_tell": 6}, "mean_difference": 0.0, "mean_absolute_difference_as_percent_of_the_mean_size": null, "mean_absolute_difference_in_changes_between_members_as_percent_of_their_mean_size": null}, "RPBE against rev-vdW-DF2": {"on_each_member's_sign": {"agree": 0, "disagree": 0, "too_close_to_tell": 4}, "on_each_pair's_order": {"agree": 0, "disagree": 0, "too_close_to_tell": 6}, "mean_difference": 0.0, "mean_absolute_difference_as_percent_of_the_mean_size": null, "mean_absolute_difference_in_changes_between_members_as_percent_of_their_mean_size": null}}}]}